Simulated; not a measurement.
{"formula": "RuAs3O9", "space_group": "P-1", "property": "magnetic ground state among collinear orders", "method": {"name": "r²SCAN", "program": "dft", "known_error": "On insulators without a U in our tests, it told rightly whether a magnet has a net moment or is an antiferromagnet in 124 of 135, missed measured ordered moments by 0.4 μB on average, and gave an order to 9 of 22 that really have none. Its competing phases and elements may have used any of our builds. Put on one zero, their energies agreed within 0.13 meV per atom in nine of ten, but about one magnetic run in fifty ended in another state."}, "notes": ["The moments are spins alone, and a site's is that within a sphere whose radius is about 0.4 of its atom's shortest bond. That holds only a third to three quarters of a 4d or 5d ion's spin.", "A label such as Ru1 counts that element's sites, in the structure's order."], "caution": "Some of these results are doubtful; see the notes after them.", "values": {"magnetic_order": "ferrimagnetic", "kind_of_order_is_decided_in_this_method": true, "net_moment_μB_per_formula_unit": 0.0, "site_moments_μB": {"Ru1": 0.63, "Ru2": -0.64}, "list_of_orders": [{"order": "spins opposed in all of the Ru1–Ru1 pairs at 5.26 Å, all of the Ru1–Ru2 pairs at 6.06 Å and all at 6.85 Å", "energy_meV_per_magnetic_atom": -3.2}, {"order": "spins opposed in all of the Ru1–Ru1 pairs at 5.26 Å, all of the Ru1–Ru2 pairs at 6.06 Å and none at 6.85 Å", "energy_meV_per_magnetic_atom": -3.2}, {"order": "spins opposed in none of the Ru1–Ru1 pairs at 5.26 Å, all of the Ru1–Ru2 pairs at 6.06 Å and none at 6.85 Å", "energy_meV_per_magnetic_atom": -2.6}, {"order": "the ground state's order (spins opposed in none of the Ru1–Ru1 pairs at 5.26 Å, all of the Ru1–Ru2 pairs at 6.06 Å and all at 6.85 Å)", "energy_meV_per_magnetic_atom": -2.6}, {"order": "parallel spins", "energy_meV_per_magnetic_atom": 0}]}, "structure": {"cell": {"a": 5.264, "b": 7.535, "c": 10.504, "alpha": 97.38, "beta": 92.92, "gamma": 92.53}, "sites": [["Ru", "1a", 0, 0, 0], ["Ru", "1g", 0, 0.5, 0.5], ["As", "2i", 0.2295, 0.3102, 0.2285], ["As", "2i", 0.4657, 0.039, 0.8212], ["As", "2i", 0.4931, 0.3403, 0.6361], ["O", "2i", 0.0727, 0.2544, 0.0871], ["O", "2i", 0.0679, 0.3006, 0.3595], ["O", "2i", 0.1569, 0.0669, 0.841], ["O", "2i", 0.1786, 0.3648, 0.6281], ["O", "2i", 0.3286, 0.8834, 0.058], ["O", "2i", 0.3384, 0.6486, 0.4917], ["O", "2i", 0.3695, 0.5238, 0.2259], ["O", "2i", 0.4603, 0.8702, 0.3185], ["O", "2i", 0.5005, 0.1851, 0.2379]], "relaxed_in": "r²SCAN", "starting_structure": "a guess, made by putting other elements into another crystal's structure, and relaxing or resizing it with learned potentials"}, "ground_state": {"method": "r²SCAN", "program": "dft", "energy_above_hull_meV_per_atom": 67}, "notes_on_the_results": {"notes": ["By their coarse meshes of k-points, the list's energies can be several meV off.", "Its opposed Ru moments are equal, as in an antiferromagnet, and it counts as ferrimagnetic only because no symmetry relates their sites. Spins are parallel out to 5.26 Å, and opposed in all of the Ru1–Ru2 pairs at 6.06 Å and in all at 6.85 Å.", "No state is clearly lower than this one, of those found from 11 collinear starts. The list's distances and energies, per Ru, are from rougher runs with fewer k-points, on the structure relaxed from parallel spins. With the full k-points, and relaxed only where that promised a gain, this state lies 2.6 meV per Ru below parallel spins. Relaxing this order promised next to no gain, so its structure is the one to which the parallel start relaxed. The list leaves out further states, from −1.7 up.", "Without a U, the gap in r²SCAN of a compound with moments on an open d shell can be several times too narrow.", "The ground state leaves out spin–orbit coupling, which is strong on Ru, and can change or remove the moments, and with them the order and any gap."]}}